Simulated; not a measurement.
{"title": "Diffusion of Ir through TaC, as an interstitial", "series": ["Guests in TaC, between the sites", "Ir in conducting carbides, between the sites"], "method": "Plane-wave PAW DFT in our DFT code, in a neutral periodic cell of the ideal crystal, of fixed size, at 0 K, with no zero-point energy or spin–orbit coupling. The learned potential PET-OMat-S 1.0 proposed starting structures, and gives none of the values. r²SCAN relaxed them with quicker settings: a 2×2×2 k-mesh, a smearing of 0.2 eV, coarser grids, larger cores for a host's late metals, and plane waves that fade out around 390 eV. r²SCAN's energies are single points at those structures, on a 5×5×5 mesh (interpolated from a coarser one) with that cutoff at 570 eV and a search for lower electronic and magnetic states, and are extrapolated from a smearing of 0.1 eV to none. PBEsol, RPBE and optB86b-vdW gave single points on the coarse mesh, with spin only where r²SCAN has moments and with those structures stretched to each one's own lattice, and take r²SCAN's correction for the mesh. Tantalum has 13 valence electrons.", "search": "The potential found 8 forms and tried 65 paths between them. r²SCAN then made 16 relaxations, screened the saddles that could matter by single points, and made 11 climbing-image elastic bands, from bent starts. No saddle's vibrations were calculated. The search lets the guest push out a host atom that stays near, but adds no other defect to the ideal crystal. This is diffusion through the perfect lattice, while in a real film grain boundaries are often much faster.", "definitions": "The migration barrier is the highest saddle of the lowest path found on which the guest can travel without end, over the defect's lowest form. The highest saddle over the guest's own element is the solution energy plus the barrier. The guest comes from face-centred cubic Ir. The host's formation energy takes its carbon from diamond. A relaxation volume is by how much the defect would swell a free crystal, and directions are on the conventional cell's three axes.", "known_errors": "Interstitials' barriers in compounds haven't been checked against measurements. In tests, a final mesh 1.6 times as dense moved 9 barriers by 0.01 eV on average (0.4% of their size, and 0.03 eV at most), and 21 vacancies' formation energies by 0.03 eV on average (1.4% of their size, and 0.13 eV at most). Cells of twice the size moved 14 barriers by 0.09 eV on average (3.0% of their size, and 0.39 eV at most), and 12 vacancies' formation energies by 0.07 eV on average (2.3% of their size, and 0.29 eV at most). VASP in our DFT code's place moved 7 barriers by 0.01 eV on average (0.3% of their size, and 0.02 eV at most), and 4 vacancies' formation energies by 0.01 eV on average (0.3% of their size, and 0.02 eV at most). The search can miss a lower path or form. Of 53 routes that a test searched again, twice as hard and with other potentials, 4 ended with a saddle or a resting form over 0.1 eV lower, and 2 with one that much higher, by up to 23% of the barrier. ", "host": {"name": "TaC", "structure": "rock salt", "space_group": "Fm-3m (225)", "r²SCAN lattice constants, Å": [4.462, 4.462, 4.462], "r²SCAN bulk modulus, GPa": 336, "supercell": "128 sites, at least 12.62 Å from their images", "formation energy, eV per atom": {"r²SCAN": -0.74, "PBEsol": -0.68, "RPBE": -0.65, "optB86b-vdW": -0.7}, "r²SCAN mean Bader charges, e": {"Ta": 2.0, "C": -2.0}, "r²SCAN chemical potentials, in eV from the pure elements'": {"Ta-rich (where C vacancies cost nothing)": {"Ta": -0.85, "C": -0.63}, "C-rich": {"Ta": -1.48, "C": 0.0}}}, "values": {"migration barrier, eV": {"r²SCAN": 1.8, "PBEsol": 2.02, "RPBE": 1.85, "optB86b-vdW": 1.93}, "solution energy, eV": {"r²SCAN": 9.19, "PBEsol": 9.22, "RPBE": 8.87, "optB86b-vdW": 9.08}, "highest saddle over the guest's own element, eV": {"r²SCAN": 10.99, "PBEsol": 11.24, "RPBE": 10.72, "optB86b-vdW": 11.01}, "directions": "That barrier is for travel in all three dimensions.", "with the guest never resting on a host atom's site": {"lowest such form over the lowest of all, eV": {"r²SCAN": 0.24, "PBEsol": 0.53, "RPBE": 0.35, "optB86b-vdW": 0.49}, "migration barrier from that form, eV": {"r²SCAN": 1.55, "PBEsol": 1.49, "RPBE": 1.5, "optB86b-vdW": 1.45}}, "agreement": "r²SCAN, PBEsol, RPBE and optB86b-vdW put the migration barrier from 1.80 to 2.02 eV, a spread of 12% of r²SCAN's value."}, "rates": {"about": "Each is log₁₀ of a rate in s⁻¹, as ν exp(−E/kT) with that functional's energy. ν is 2.7 THz, the frequency in a sine-shaped well of the limiting hop's r²SCAN height, length and mass. That leaves out the entropy and the number of equivalent hops, which can add two or more decades, and an error of 0.1 eV is 0.75 decades at 400 °C.", "one interstitial's passages over the highest saddle": {"100 °C": {"r²SCAN": -11.8, "PBEsol": -14.9, "RPBE": -12.5, "optB86b-vdW": -13.7}, "400 °C": {"r²SCAN": -1.0, "PBEsol": -2.7, "RPBE": -1.4, "optB86b-vdW": -2.0}, "800 °C": {"r²SCAN": 4.0, "PBEsol": 2.9, "RPBE": 3.8, "optB86b-vdW": 3.4}}}, "the lowest form, in r²SCAN": {"form": "The guest is on a site of C, 0.05 Å from its centre. An atom of C (2.0 Å from the guest) lies off the sites, 1.43 Å from an atom of C.", "guest's nearest atoms' distances, Å": {"C": [2.0], "Ta": [2.43, 2.47, 2.47, 2.47, 2.52, 2.52]}, "guest's Bader charge, e": -1.26, "guest's Bader volume, Å³": 17.3, "guest's moment, μB": 0.0, "relaxation volume, Å³": 23.9, "atoms around the guest (x y z from it, Å)": "C 0.63 1.34 1.34; Ta -2.43 -0.05 -0.05; Ta 0.00 -0.05 -2.47; Ta 0.00 -2.47 -0.05; Ta 2.47 -0.01 -0.01; Ta -0.12 2.51 -0.21; Ta -0.12 -0.22 2.51; C -0.07 2.22 2.22; C -2.27 2.23 -0.04; C -2.27 -0.04 2.23; C 2.24 -0.03 -2.28; C 2.24 -2.28 -0.03; C -2.26 -0.04 -2.29; C -2.26 -2.29 -0.04; C -0.01 2.23 -2.33; C -0.01 -2.33 2.23; C 0.00 -2.29 -2.29; C 2.33 2.27 -0.11; C 2.33 -0.11 2.27"}, "the highest saddle, in r²SCAN": {"on a hop in which": "the guest moves 2.23 Å", "guest's nearest atoms' distances, Å": {"C": [1.94, 1.94], "Ta": [2.17, 2.39]}, "guest's Bader charge, e": -0.44, "guest's Bader volume, Å³": 14.4, "guest's moment, μB": 0.0, "relaxation volume, Å³": 26.6, "atoms around the guest (x y z from it, Å)": "C 1.64 1.03 0.01; C -1.03 -1.64 -0.01; Ta -1.54 1.54 0.00; Ta 1.69 -1.69 0.00; C -0.99 0.99 2.21; C -0.99 0.99 -2.21; Ta -0.91 -1.35 2.21; Ta 1.35 0.91 -2.21; Ta -0.92 -1.36 -2.21; Ta 1.36 0.92 2.21; C 1.38 -1.38 -2.23; C 1.38 -1.38 2.23; Ta 1.37 3.21 0.00; Ta -3.21 -1.37 0.00"}, "path": {"about": "Energies here are r²SCAN's with the quicker settings, over form A, which is the lowest with the final ones. These hops can be repeated without end, and each round advances the guest by 2.23 Å along [1 0 0] on average.", "forms": {"A": {"energy, eV": 0.0, "form": "The guest is on a site of C, 0.05 Å from its centre. An atom of C (2.0 Å from the guest) lies off the sites, 1.43 Å from an atom of C."}, "B": {"energy, eV": 0.32, "form": "The guest lies off the sites, 1.92 Å from the nearest."}}, "hops": [{"from": "B", "to": "B", "in which": "the guest moves 2.23 Å", "top, eV": 1.76}]}, "run_times": ["r²SCAN relaxation of the perfect supercell, in our DFT code (128 atoms): 65 s on 16 vCPUs (AMD EPYC).", "r²SCAN single points at the full cutoff, on the fine mesh with a search for lower electronic states, and on the coarse mesh, in our DFT code (128 atoms): 830 s on 32 vCPUs (Intel Xeon).", "single points in PBEsol, RPBE, optB86b-vdW, in our DFT code (128 atoms): 298 s on 8 vCPUs (AMD EPYC).", "relaxations of a reference crystal or molecule in each functional, in our DFT code, 8 runs (1 to 8 atoms): 8 to 24 s each on 8 vCPUs (AMD EPYC).", "a search for forms and paths with the learned potential PET-OMat-S 1.0, which only proposes structures (129 atoms): 745 s on 8 vCPUs (AMD EPYC).", "a stretch of the search for the lowest path, which is many r²SCAN relaxations and elastic bands, in our DFT code (129 atoms): 319 s on one H100.", "r²SCAN single points at the full cutoff, on the fine mesh with a search for lower electronic states, and on the coarse mesh, in our DFT code, 3 runs (129 atoms): 40 to 45 s each on one H100.", "single points in PBEsol, RPBE, optB86b-vdW, in our DFT code (129 atoms): 28 s on one H100."]}